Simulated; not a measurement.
{"property": "nucleation of a metal on a surface: a small cluster, flat against heaped", "metal": "Mo", "atoms": 5, "substrate": "Ag(111)", "series": ["Mo clusters on Ag(111), by the number of atoms", "Clusters of 5 atoms on Ag(111), by the metal", "Clusters of 5 Mo atoms, by the substrate"], "slab": "The slab was cut from the bulk crystal, and its lowest 32 atoms are held. Its cell has 64 atoms.", "method": "Plane-wave PAW DFT, with a dipole correction, a 3×3 k-mesh and 0.15 eV of Gaussian smearing, from which the energies are extrapolated to none. r²SCAN+rVV10 (cutoff 450 eV) chose the structures. RPBE (420 eV) and PBEsol (420 eV) relaxed those again wherever they give a value, with no wider search. Each of these has its own lattice constant. In the DFT code each final energy had a search for lower electronic states with collinear spins, which doesn't try every magnetic order. There is no spin–orbit, zero-point or thermal term, and no vibrations were calculated. The free atom is in each method's lowest state, which needn't be the real atom's.", "search": "The learned potentials PET-MAD-S v1.6.0 and PET-OMat-S v1.0.0 (with D3) relaxed 200 random, grown and altered starts, and any that split or came within 4.3 Å of its periodic image was dropped. r²SCAN+rVV10 at 450 eV on a 2×2 k-mesh shifted off Γ began to relax 13 of their low structures, and went on with 7, of which 5 had the full settings. A potential also chose some of the relaxations' steps, but every structure here ends on DFT's own forces (at most 0.06 eV/Å, or 0.08 in the other relaxed methods).", "definitions": "A cluster is heaped if an atom sits on top of others, or stands over 1.2 Å above one and clearly further from the slab, so an upright one counts. Any other is called flat, and can be tilted, puckered or even three-dimensional. Either may be a saddle. One under which a bond of the slab has parted counts apart, as reacted. Reactions, alloying and defects weren't searched for. But for their difference, the energies are of the lower of flat and heaped, and a positive binding is a gain.", "known_errors": "This method missed our own marks against measurements. In r²SCAN+rVV10, dimers' binding on metals had a median error of 47% (0.09 eV; always guessing the measured median gives 34%), too strong in 6 of 14, with the right sign in 10 of 11 changes over 0.1 eV. Lone atoms' binding, nearly all on metals, had a median error of 26% (0.53 eV; always guessing the measured median gives 15%), too strong in 21 of 26, with the right sign in 48 of 62 changes over 0.1 eV. Whether the flat cluster of six is the lower gave the observed wetting in 50 of 59 pairs, and wrongly said 'wets' in 9 and 'does not wet' in 0, while guessing that metals alone are wetted gets 50. No nitride, silica or passivated face was among these. A search of twice the effort from another seed, on 25 random pairs of this sort, ended over 0.1 eV lower for 8 of 129 structures and as much higher for 1 (by at most 1.2 eV, or 11% of that one's binding against free atoms). It found 6 forms that the first hadn't, and missed 3. With a denser mesh (and a metal one layer thicker) or a wider sheet, the binding per atom of 12 clusters of four against free atoms moved by at most 0.09 eV (2%). Heaped less flat moved by at most 0.11 eV (10% of its mean size), but for one case whose new search missed the lowest heap, by 2.0 eV.", "doubts": ["Some of these results are doubtful; see the notes after them."], "energies_eV": {"heaped less flat, for the whole cluster (positive if flat is lower)": {"r²SCAN+rVV10": -0.53, "RPBE": -0.95, "PBEsol": -0.56}, "binding per atom, against lone adatoms": {"r²SCAN+rVV10": 1.59, "RPBE": 2.01, "PBEsol": 2.46}, "binding of the last atom, against a lone adatom": {"r²SCAN+rVV10": 1.83, "RPBE": 2.53, "PBEsol": 2.83}, "energy per atom over the bulk metal": {"r²SCAN+rVV10": 2.46, "RPBE": 2.21, "PBEsol": 2.42}, "binding per atom, against free atoms": {"r²SCAN+rVV10": 3.53, "RPBE": 3.45, "PBEsol": 4.7}, "binding against two clusters, of 3 and 2 atoms": {"r²SCAN+rVV10": 1.94, "RPBE": 2.08, "PBEsol": 1.99}}, "agreement_on_the_sign": {"heaped less flat, for the whole cluster (positive if flat is lower)": "all 3 methods agree", "binding per atom, against lone adatoms": "all 3 methods agree"}, "reacted_over_the_lowest_intact_in_r²SCAN+rVV10_eV": -1.3, "structures_in_r²SCAN+rVV10": {"surface_cell_ang": [[11.53, 0.0], [5.77, 9.99]], "flat": {"shape": "planar", "raised_atoms": 0, "distances_between_neighbours_ang": [2.15, 2.15, 2.31, 2.44, 2.79, 2.84, 2.88], "each_atom's_nearest_in_the_slab_ang": ["Ag 2.77, Ag 2.90, Ag 2.99", "Ag 2.79, Ag 2.88", "Ag 2.82, Ag 2.91, Ag 3.07", "Ag 2.77, Ag 2.80, Ag 2.95", "Ag 2.77, Ag 2.88, Ag 3.10"], "heights_over_the_clean_slab's_highest_atom_but_H_ang": [2.25, 2.3, 2.3, 2.22, 2.28], "largest_move_of_a_slab_atom_but_H_ang": 0.23, "bader_charge_e": 1.05, "atoms'_Hirshfeld_moments_muB": [-0.9, 1.4, 1.4, 1.9, -0.5], "moment_of_the_cell_muB": 3.5, "work_function_eV": 3.88, "binding_within_the_cluster_lifted_off_and_frozen_eV": 9.42, "binding_of_that_frozen_cluster_to_the_slab_eV": 7.69, "distance_to_its_periodic_image_ang": 6.7, "atoms_from_its_middle_ang": ["Mo -0.59 -1.44 -0.02", "Mo -1.71 1.11 0.03", "Mo 1.03 0.38 0.03", "Mo 1.29 -2.48 -0.05", "Mo -0.02 2.44 0.01"], "nearest_slab_atoms_ang": ["Ag -0.49 1.30 -2.48", "Ag -2.10 -1.09 -2.31", "Ag 0.96 -1.13 -2.45", "Ag 2.42 -3.73 -2.29", "Ag 2.38 1.43 -2.22", "Ag 0.95 3.91 -2.27", "Ag -3.48 1.37 -2.24", "Ag -0.52 -3.60 -2.09", "Ag -1.92 3.76 -2.07"]}, "heaped": {"shape": "three-dimensional", "raised_atoms": 1, "distances_between_neighbours_ang": [2.22, 2.31, 2.33, 2.46, 2.47, 2.48, 2.5, 2.79, 2.94], "each_atom's_nearest_in_the_slab_ang": ["Ag 2.74, Ag 2.84, Ag 2.97", "Ag 2.90, Ag 2.95", "Ag 2.75, Ag 2.78, Ag 2.94", "Ag 4.39", "Ag 2.96, Ag 3.01, Ag 3.08"], "heights_over_the_clean_slab's_highest_atom_but_H_ang": [2.15, 2.56, 2.12, 4.13, 2.54], "largest_move_of_a_slab_atom_but_H_ang": 0.22, "bader_charge_e": 1.05, "atoms'_Hirshfeld_moments_muB": [0.0, 0.7, -0.6, 0.1, 0.7], "moment_of_the_cell_muB": 0.9, "work_function_eV": 3.75, "binding_within_the_cluster_lifted_off_and_frozen_eV": 10.71, "binding_of_that_frozen_cluster_to_the_slab_eV": 6.94, "distance_to_its_periodic_image_ang": 8.5, "atoms_from_its_middle_ang": ["Mo 0.71 1.24 -0.55", "Mo 1.51 -1.05 -0.14", "Mo -0.74 -1.32 -0.58", "Mo 0.19 0.37 1.43", "Mo -1.68 0.76 -0.16"], "nearest_slab_atoms_ang": ["Ag 1.08 2.72 -2.83", "Ag -1.90 -2.45 -2.80", "Ag -0.43 0.15 -2.92", "Ag 1.04 -2.39 -2.67", "Ag 2.53 0.15 -2.63", "Ag -3.26 0.09 -2.56", "Ag -1.80 2.63 -2.51"]}, "reacted": {"shape": "three-dimensional", "distances_between_neighbours_ang": [2.23, 2.29, 2.34, 2.44, 2.47, 2.56, 2.61, 2.76, 3.26], "each_atom's_nearest_in_the_slab_ang": ["Ag 2.81, Ag 2.87, Ag 2.89", "Ag 2.86, Ag 2.96", "Ag 2.84, Ag 2.85, Ag 2.85", "Ag 2.92, Ag 2.92, Ag 2.94, Ag 2.94, Ag 2.96, Ag 2.98", "Ag 2.78, Ag 2.82"], "heights_over_the_clean_slab's_highest_atom_but_H_ang": [2.19, 2.29, 2.1, 0.17, 2.27], "slab_bonds_parted": {"Ag–Ag": 11}, "largest_move_of_a_slab_atom_but_H_ang": 2.91, "bader_charge_e": 1.44, "atoms'_Hirshfeld_moments_muB": [0.0, 0.2, 0.6, 0.0, 0.2], "moment_of_the_cell_muB": 1.1, "work_function_eV": 3.98, "distance_to_its_periodic_image_ang": 8.4, "atoms_from_its_middle_ang": ["Mo -0.52 1.30 0.38", "Mo 0.84 -1.10 0.49", "Mo -1.62 -0.88 0.30", "Mo -0.44 -0.27 -1.64", "Mo 1.74 0.95 0.47"], "nearest_slab_atoms_ang": ["Ag 2.47 -0.36 -1.87", "Ag -1.97 2.25 -1.83", "Ag 0.95 2.30 -1.87", "Ag -3.41 -0.32 -1.83", "Ag -3.42 1.32 0.46", "Ag -1.92 -2.81 -1.77", "Ag 0.95 -2.84 -1.77", "Ag 0.93 -1.13 -4.14", "Ag -0.51 1.37 -4.13", "Ag -1.91 -1.11 -4.11", "Ag 3.79 2.17 -1.73"]}}, "lone_adatom": {"binding_against_the_free_atom_eV": {"r²SCAN+rVV10": 1.94, "RPBE": 1.44, "PBEsol": 2.24}, "in_r²SCAN+rVV10": {"each_atom's_nearest_in_the_slab_ang": ["Ag 2.82, Ag 2.82, Ag 2.84"], "heights_over_the_clean_slab's_highest_atom_but_H_ang": [2.22], "largest_move_of_a_slab_atom_but_H_ang": 0.06, "bader_charge_e": 0.37, "atoms'_Hirshfeld_moments_muB": [4.7], "moment_of_the_cell_muB": 5.1, "work_function_eV": 3.97}}, "free_atom's_unpaired_electrons": {"r²SCAN+rVV10": 6.0, "RPBE": 6.0, "PBEsol": 6.0}, "bulk_metal_cohesive_energy_eV": {"r²SCAN+rVV10": 5.99, "RPBE": 5.65, "PBEsol": 7.12}, "clean_slab_in_r²SCAN+rVV10": {"work_function_eV": 4.53}, "other_runs": "Those of the lone adatom, the clean slab and the other references are in this pair's record of two atoms, and each smaller cluster's in its own.", "notes_on_the_results": {"doubts": ["With 4 and 5 Mo a reacted structure lies lower in r²SCAN+rVV10, so the intact ones that the energies use are only metastable.", "The program questioned the state or energy of the heaped cluster in r²SCAN+rVV10 (reoriented_spins)."]}, "run_times": ["search for a cluster's structures on the learned potential PET-MAD-S v1.6.0 (69 atoms): 672 s on 8 vCPUs (AMD EPYC).", "search for a cluster's structures on the learned potential PET-OMat-S v1.0.0 (69 atoms): 567 s on 8 vCPUs (AMD EPYC).", "r²SCAN+rVV10 points of a first look at a cluster (first steps chosen on PET-MAD-S v1.6.0, corrected to them), in the DFT code, 6 runs (69 atoms): 378 to 912 s each on 8 vCPUs (AMD EPYC, Intel Xeon).", "r²SCAN+rVV10 points of a first look at a cluster (first steps chosen on PET-OMat-S v1.0.0, corrected to them), in the DFT code, 7 runs (69 atoms): 423 to 1,063 s each on 8 vCPUs (AMD EPYC, Intel Xeon).", "r²SCAN+rVV10 points that relax a cluster (first steps chosen on PET-OMat-S v1.0.0, corrected to them), in the DFT code (69 atoms): 406 s on 8 vCPUs (Intel Xeon).", "r²SCAN+rVV10 points that relax a cluster (first steps chosen on PET-MAD-S v1.6.0, corrected to them), in the DFT code, 3 runs (69 atoms): 1,339 to 2,559 s each on 8 vCPUs (Intel Xeon).", "r²SCAN+rVV10 points that relax a cluster, with the search for lower states (first steps chosen on PET-OMat-S v1.0.0, corrected to them), in the DFT code, 3 runs (69 atoms): 1,299 to 3,851 s each on 16 vCPUs (Intel Xeon).", "r²SCAN+rVV10 points that relax a cluster, with the search for lower states (first steps chosen on PET-MAD-S v1.6.0, corrected to them), in the DFT code, 2 runs (69 atoms): 1,726 to 2,701 s each on 16 vCPUs (Intel Xeon).", "RPBE points that relax a cluster, with the search for lower states (first steps chosen on PET-OMat-S v1.0.0, corrected to them), in the DFT code (69 atoms): 1,658 s on 16 vCPUs (Intel Xeon).", "PBEsol points that relax a cluster, with the search for lower states (first steps chosen on PET-OMat-S v1.0.0, corrected to them), in the DFT code (69 atoms): 1,891 s on 16 vCPUs (Intel Xeon).", "r²SCAN+rVV10 single points of a cluster lifted off its slab, with the search for lower states, in the DFT code, 2 runs (5 atoms): 198 to 327 s each on 8 vCPUs (AMD EPYC).", "RPBE points that relax a cluster, with the search for lower states (first steps chosen on PET-MAD-S v1.6.0, corrected to them), in the DFT code (69 atoms): 1,337 s on 16 vCPUs (Intel Xeon).", "PBEsol points that relax a cluster, with the search for lower states (first steps chosen on PET-MAD-S v1.6.0, corrected to them), in the DFT code (69 atoms): 1,395 s on 16 vCPUs (Intel Xeon)."]}